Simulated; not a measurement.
{"formula": "SrCu2F8", "space_group": "I-4", "property": "orbital make-up of the electronic states", "method": {"name": "r²SCAN, with Löwdin's projections of the states", "program": "our DFT code", "known_error": "In our tests on 61 crystals, our DFT code and VASP agreed within 0.05 eV on a centre and 1 point on a share nine times in ten, but another choice of orbitals often changes a share by 10 to 60% of itself, and typically moves a centre by 0.1 eV, or by 0.3 for an early metal's d and 0.7 for a metal's p."}, "notes": ["Our DFT code projects the states on free atoms' orbitals, made orthogonal by Löwdin's method, and our own script averages over energy, so counts and shares are approximate.", "A shell's centre is the mean energy of the middle 80% of its filled states, over all its element's atoms, and its marks are the means around their 10% and 90% points. Its count includes its share of the bonds, so a formally empty shell has one too.", "What a shell has below the lowest energy that is counted, as in the 2s bands of N, O and F, is left out, so its count can be short.", "Energies are from the valence-band top, and states are counted down to −12 eV. A shell may have gaps between its marks, so its centre is a mean and needn't be a level. Weight in a distant band can pull a mark far out, and the centre too.", "The shares of the highest filled and the lowest empty state are means over any states that are degenerate with them. Those within 0.3 eV can differ, since a flatter band nearby can outweigh that state.", "The rest of the states lies in shells that aren't named, such as most elements' outer s, or in no orbital, as between the atoms. Most metals' empty p shells aren't projected on, so their neighbours' counts and shares take in part of that weight.", "The empty d shell of Sr is projected on for the shares, and not for the counts.", "The d shell of Sr is wide enough to take in part of the neighbours' states, so its weight in the filled states can be too high.", "The remaining notes are on the crystal's structure and ground state.", "In our tests on oxides and fluorides of Cu or Ag that is beyond divalent, the gap in r²SCAN was typically 45 to 65% narrower than HSE06's, which may itself be too wide."], "values": {"filled_shells": {"Cu 3d": {"electrons_per_atom": 8.8, "centre_eV": -2.11, "lower_mark_eV": -4.7, "upper_mark_eV": -0.2}, "F 2p": {"electrons_per_atom": 5.6, "centre_eV": -2.09, "lower_mark_eV": -4.4, "upper_mark_eV": -0.4}}, "shares_within_0.3_eV_of_the_valence_band_top_percent": {"F 2p": 56, "Cu 3d": 43, "the rest": 1}, "shares_within_0.3_eV_of_the_conduction_band_bottom_percent": {"F 2p": 50, "Cu 3d": 46, "Sr 4d": 1, "the rest": 3}, "shares_of_the_highest_filled_state_percent": {"F 2p": 63, "Cu 3d": 36, "the rest": 1}, "shares_of_the_lowest_empty_state_percent": {"Cu 3d": 48, "F 2p": 47, "Sr 4d": 1, "the rest": 4}}, "structure": {"cell": {"a": 9.149, "c": 6.821}, "sites": [["Sr", "2a", 0, 0, 0], ["Sr", "2c", 0, 0.5, 0.25], ["Cu", "8g", 0.1591, 0.2168, 0.622], ["F", "8g", 0.0174, 0.8296, 0.7004], ["F", "8g", 0.0506, 0.7799, 0.2781], ["F", "8g", 0.1, 0.3878, 0.5458], ["F", "8g", 0.1647, 0.2489, 0.0295]], "relaxed_in": "r²SCAN", "starting_structure": "a guess, made by putting other elements into a known structure and scaling its cell"}, "ground_state": {"method": "r²SCAN", "program": "our DFT code", "energy_above_hull_meV_per_atom": 50, "magnetic_order": "none"}, "run_times": {"this_property": ["Our DFT code, r²SCAN single point with density of states, 2 runs (22 atoms, 5×5×5 k-mesh, 10×10×10 k-mesh for the density of states): 58 to 70 s each on 16 vCPUs.", "Of these, the runs added for the analysis of the shells (methods run: r²SCAN) used 19 vCPU-minutes.", "Of these, the runs added for the analysis of the band edges (methods run: r²SCAN) used 15 vCPU-minutes.", "A calculation may also rest on runs that weren't added for it."]}}